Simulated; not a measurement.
{"series": "Ru clusters on bare NiSi(010), in the setting Pnma, whose b is the shortest axis", "what_changes": "the number of atoms", "about": "These values are gathered from the members' own records, and the series may have further members that aren't given here. A pair of members is compared in the methods that have both. The methods disagree on it if two put it in opposite orders, each by more than any stated margin, and it's otherwise too close to tell if one is within that margin. Signs are counted likewise. A percentage is null where the mean size is within the margin. Agreement between methods doesn't show that they're right.", "quantities": [{"quantity": "energy per atom over the bulk metal, in eV", "methods_and_checks": ["Slab DFT in our DFT code, on the lowest flat and heaped clusters that a search with learned potentials and DFT found. Each semilocal method relaxed those, and any hybrid's or VASP's values are single points. A positive binding is a gain. One that breaks or much stretches a bond of the slab counts as reacted, and is used only where no other was found, or where most clusters react. A cluster is heaped if an atom sits on top of others, or stands over 1.2 Å above one and clearly further from the slab, so an upright one counts. Any other is called flat, and can be tilted, puckered or even three-dimensional. Either may be a saddle. This method missed our own marks against measurements. In r²SCAN+rVV10, dimers' binding on metals had a median error of 47% (0.09 eV; always guessing the measured median gives 34%), too strong in 6 of 14, with the right sign in 10 of 11 changes over 0.1 eV. Lone atoms' binding, nearly all on metals, had a median error of 26% (0.53 eV; always guessing the measured median gives 15%), too strong in 21 of 26, with the right sign in 48 of 62 changes over 0.1 eV. Whether the flat cluster of six is the lower gave the observed wetting in 50 of 59 pairs, and wrongly said 'wets' in 9 and 'does not wet' in 0, while guessing that metals alone are wetted gets 50. No nitride, silica or passivated face was among these. The search can miss a form's lowest cluster, and the slab, its mesh or a sheet's cell can be too small. A search of twice the effort from another seed, on 25 random pairs whose surface mostly stays intact, ended over 0.1 eV lower for 8 of 129 structures and as much higher for 1 (by at most 1.2 eV, or 11% of that one's binding against free atoms). It found 6 forms that the first hadn't, and missed 3. With a denser mesh (and a metal one layer thicker) or a wider sheet, the binding per atom of 12 clusters of four against free atoms moved by at most 0.09 eV (2%). Heaped less flat moved by at most 0.11 eV (10% of its mean size), but for one case whose new search missed the lowest heap, by 2.0 eV."], "members": [{"member": "2 atoms", "note": "The surface reacts, and a lower structure may well have been missed.", "r²SCAN+rVV10": -0.3, "RPBE": -0.37}, {"member": "3 atoms", "note": "The surface reacts, and a lower structure may well have been missed.", "r²SCAN+rVV10": -0.3, "RPBE": -0.38}], "agreement": {"margin": 0.04, "RPBE against r²SCAN+rVV10": {"on_each_member's_sign": {"agree": 2, "disagree": 0}, "on_each_pair's_order": {"agree": 0, "disagree": 0, "too_close_to_tell": 1}, "mean_difference": -0.075, "mean_absolute_difference_as_percent_of_the_mean_size": 25.0, "mean_absolute_difference_in_changes_between_members_as_percent_of_their_mean_size": null}}}]}